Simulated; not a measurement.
{"formula": "Nb3PSe3", "space_group": "P6_3/m", "property": "Bader charges", "method": {"name": "r²SCAN, with Bader's analysis of the density", "program": "our DFT code", "known_error": "In our tests on over 100 crystals, our DFT code's and VASP's mean charges of an element differed by 0.01 e in the median, and by about 0.3 e at most, in perchlorates, where our DFT code's match a calculation with all the electrons."}, "notes": ["A Bader charge is not an oxidation state: in a salt it's usually smaller, and in an alloy it also counts how the atoms share the space.", "Our own script averages the atoms' charges, and gives any maximum of the density on a bond between two like atoms of a non-metal or metalloid to those atoms.", "Electrons between the atoms, as in an electride, count as an atom's unless the density has a maximum there."], "values": {"mean_charges_e": {"Nb": 1.33, "P": -1.37, "Se": -0.87}, "mean_basin_volumes_Å3": {"Nb": 13.9, "P": 19.3, "Se": 26.7}}, "structure": {"cell": {"a": 9.963, "c": 3.441}, "sites": [["Nb", "6h", 0.4996, 0.1278, 0.25], ["P", "2c", "1/3", "2/3", 0.25], ["Se", "6h", 0.3391, 0.2878, 0.25]], "relaxed_in": "r²SCAN", "starting_structure": "a guess, made by putting other elements into another crystal's structure, and relaxing or resizing it with learned potentials"}, "ground_state": {"method": "r²SCAN", "program": "our DFT code", "energy_above_hull_meV_per_atom": 4, "magnetic_order": "none"}, "notes_on_the_results": {"notes": ["The basins leave out 5% of the cell, where the density is under 0.001 electrons per bohr³."]}, "run_times": {"this_property": ["Our DFT code, r²SCAN single point with Bader charges (14 atoms, 350 k-points): 14 s on 16 vCPUs (AMD EPYC)."]}}